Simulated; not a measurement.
{"formula": "SbOF3", "space_group": "P2_12_12_1", "property": "orbital make-up of the electronic states", "method": {"name": "r²SCAN, with Löwdin's projections of the states", "program": "our DFT code", "known_error": "In our tests on 61 crystals, our DFT code and VASP agreed within 0.05 eV on a centre and 1 point on a share nine times in ten, but another choice of orbitals often changes a share by 10 to 60% of itself, and typically moves a centre by 0.1 eV, or by 0.3 for an early metal's d and 0.7 for a metal's p."}, "notes": ["Our DFT code projects the states on free atoms' orbitals, made orthogonal by Löwdin's method, and our own script averages over energy, so counts and shares are approximate.", "A shell's centre is the mean energy of the middle 80% of its filled states, over all its element's atoms, and its marks are the means around their 10% and 90% points. Its count includes its share of the bonds, so a formally empty shell has one too.", "What a shell has below the lowest energy that is counted, as in the 2s bands of N, O and F, is left out, so its count can be short.", "Energies are from the valence-band top, and states are counted down to −12 eV, or −17 for Sb 5s. A shell may have gaps between its marks, so its centre is a mean and needn't be a level. Weight in a distant band can pull a mark far out, and the centre too.", "The shares of the highest filled and the lowest empty state are means over any states that are degenerate with them. Those within 0.3 eV can differ, since a flatter band nearby can outweigh that state.", "The rest of the states lies in shells that aren't named, such as most elements' outer s, or in no orbital, as between the atoms.", "These states are calculated without spin–orbit coupling, which would split Sb 5p.", "The remaining notes are on the crystal's structure and ground state.", "The gap of a halide in r²SCAN is typically 25 to 35% too narrow, by our tests."], "caution": "The crystal's structure or ground state is in some doubt; see the notes after the results.", "values": {"filled_shells": {"Sb 5s": {"electrons_per_atom": 0.6, "centre_eV": -7.82, "lower_mark_eV": -9.1, "upper_mark_eV": -4.9}, "Sb 5p": {"electrons_per_atom": 0.9, "centre_eV": -4.37, "lower_mark_eV": -6.7, "upper_mark_eV": -1.8}, "O 2p": {"electrons_per_atom": 5.0, "centre_eV": -1.44, "lower_mark_eV": -5.7, "upper_mark_eV": -0.1}, "F 2p": {"electrons_per_atom": 5.6, "centre_eV": -2.52, "lower_mark_eV": -5.2, "upper_mark_eV": -1.0}}, "shares_within_0.3_eV_of_the_valence_band_top_percent": {"O 2p": 84, "F 2p": 13, "Sb 5p": 1, "the rest": 1}, "shares_within_0.3_eV_of_the_conduction_band_bottom_percent": {"Sb 5s": 49, "F 2p": 19, "O 2p": 14, "Sb 5p": 5, "the rest": 12}, "shares_of_the_highest_filled_state_percent": {"O 2p": 91, "F 2p": 7, "the rest": 1}, "shares_of_the_lowest_empty_state_percent": {"Sb 5s": 50, "F 2p": 19, "O 2p": 15, "Sb 5p": 4, "the rest": 12}}, "structure": {"cell": {"a": 5.196, "b": 5.505, "c": 9.223}, "sites": [["Sb", "4a", 0.148, 0.1438, 0.1136], ["O", "4a", 0.1846, 0.658, 0.4714], ["F", "4a", 0.0412, 0.4528, 0.226], ["F", "4a", 0.0892, 0.8563, 0.7505], ["F", "4a", 0.2582, 0.1584, 0.5409]], "relaxed_in": "r²SCAN", "starting_structure": "a guess, made by putting other elements into another crystal's structure, and relaxing or resizing it with learned potentials"}, "ground_state": {"method": "r²SCAN", "program": "our DFT code", "energy_above_hull_meV_per_atom": 4, "magnetic_order": "none"}, "notes_on_the_results": {"notes": ["The remaining notes are on the crystal's structure and ground state.", "Only estimates put some other structures of this formula higher, so one may still be lower. They rest on stored DFT results in our DFT code's r²SCAN+D4, shifted by a fit to the scale of our DFT code's r²SCAN. Only the shift depends on structures that a learned potential relaxed."]}, "run_times": {"this_property": ["Our DFT code, r²SCAN single point with density of states (20 atoms, 75 k-points, 660-point k-mesh for the density of states): 48 s on 16 vCPUs (AMD EPYC)."]}}